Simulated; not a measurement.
{"formula": "Y3Ir2Ga", "space_group": "P4/mmm", "property": "plasma frequency and Fermi velocity", "method": {"name": "r²SCAN", "program": "The DFT code and BoltzTraP2 26.3.1", "known_error": "In our tests on 28 metals, its plasma frequencies missed the measured ones by 13% in the median and were mostly too high, most of all in the magnets Fe and FeSn, at 1.7 and 2.6 times the measured."}, "notes": ["BoltzTraP2 interpolated the bands from 168 irreducible k-points. The sums over the Fermi surface are at 300 K, without spin–orbit coupling. The plasma frequency is Drude's, unscreened. All electrons are taken to have one mean free path λ, which isn't calculated. Correlations that make electrons heavier are left out."], "caution": "The crystal's structure or ground state is in some doubt; see the notes after the results.", "values": {"plasma_frequency_eV": 4.83, "rms_fermi_velocity_1e5_m_per_s": 6.74, "resistivity_times_mean_free_path_1e-16_ohm_m2": 14.8, "lowest_plasma_frequency_eV": 4.1, "highest_plasma_frequency_eV": 5.16, "resistivity_times_mean_free_path_along_best_axis_1e-16_ohm_m2": 13.1, "resistivity_times_mean_free_path_along_worst_axis_1e-16_ohm_m2": 19.8}, "structure": {"cell": {"a": 3.479, "c": 10.351}, "sites": [["Y", "1a", 0, 0, 0], ["Y", "2g", 0, 0, 0.321], ["Ir", "2h", 0.5, 0.5, 0.1647], ["Ga", "1d", 0.5, 0.5, 0.5]], "relaxed_in": "r²SCAN", "starting_structure": "a guess, made by putting other elements into a known structure and scaling its cell"}, "ground_state": {"method": "r²SCAN", "program": "dft", "energy_above_hull_meV_per_atom": 79, "magnetic_order": "none"}, "notes_on_the_results": {"notes": ["The plasma frequency is 5.16 eV in the ab plane and 4.10 along c, with a root mean square of 4.83. On their own k-mesh, these sums have 0.41 states per eV and atom at the Fermi level.", "The resistivity times λ is 13.1 × 10⁻¹⁶ Ω m² in the ab plane and 19.8 along c, with a harmonic mean of 14.8.", "The remaining notes are on the crystal's structure and ground state.", "The crystal's relaxation moved far from the starting structure."]}, "run_times": {"this_property": ["r²SCAN single point with band energies, 2 runs (6 atoms, 384 k-points): 10 s (bands at 72 k-points) and 13 s (bands at 168 k-points) on 4 vCPUs (AMD EPYC).", "r²SCAN single point with band energies (6 atoms, 384 k-points, bands at 320 k-points): 7 s on 16 vCPUs (AMD EPYC).", "BoltzTraP2, band interpolation and Boltzmann transport, 2 runs (6 atoms): 14 s (6 bands, 72 irreducible k-points) and 16 s (8 bands, 168 irreducible k-points) on 4 vCPUs (AMD EPYC).", "Together these used 5.4 vCPU-minutes."]}}